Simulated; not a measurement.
{"series": "Core-level shifts of S in zinc-blende InP", "what_changes": "its site, its partner and the charge", "about": "These values are gathered from the members' own records, and the series may have further members that aren't given here. A pair of members is compared in the methods that have both. The methods disagree on it if two put it in opposite orders, each by more than any stated margin, and it's otherwise too close to tell if one is within that margin. Signs are counted likewise. A percentage is null where the mean size is within the margin. Agreement between methods doesn't show that they're right.", "quantities": [{"quantity": "its S 2p shift, against the line of S_P(+1) in the same crystal, in eV", "methods_and_checks": ["Each is a ΔSCF shift in VASP, with a whole core hole, on r²SCAN's structure in a cell of 216 sites, and is positive for a higher binding energy. A small v is a vacancy. This method missed its lab check: r²SCAN's shifts of hosts' atoms were a mean 56% off those measured for the same bonds at surfaces, at interfaces and in films, mostly too large at charged defects and too small at neutral ones, and its shifts of guests were 89% off. That of Si–H in silicon had the wrong sign, and no metal's line was checked. In our tests on a few gas molecules, the frozen core of this PAW file for S made S 2p shifts about 6% larger than all-electron ΔSCF's in PySCF. With one k-point, atoms that should be alike beside a deep defect in silicon can differ in their places and shifts, and the most shifted of them is the one given. This host's narrow gap probably gives it the same error."], "members": [{"member": "Be_In–S_P(0)", "note": "The S has 1 Be at 2.36 Å and 3 In at 2.64 Å.", "r²SCAN": -0.3, "HSE06": -0.31, "PBEsol": -0.26}, {"member": "C_P–S_P(0)", "note": "The S has 4 In at 2.63 to 2.75 Å.", "r²SCAN": -0.33, "HSE06": -0.34, "PBEsol": -0.31}, {"member": "Cd_In–S_P(0)", "note": "The S has 3 In at 2.60 Å and 1 Cd at 2.70 Å.", "r²SCAN": -0.42, "HSE06": -0.43, "PBEsol": -0.39}, {"member": "Mg_In–S_P(0)", "note": "The S has 1 Mg at 2.53 Å and 3 In at 2.62 Å.", "r²SCAN": -0.32, "HSE06": -0.34, "PBEsol": -0.31}, {"member": "N_P–S_P(+1)", "note": "The S has 4 In at 2.64 to 2.70 Å.", "r²SCAN": -0.07, "HSE06": -0.07, "PBEsol": -0.06}, {"member": "P_In–S_P(+1)", "note": "The S has 3 In at 2.52 Å and 1 P at 3.16 Å.", "r²SCAN": -0.86, "HSE06": -0.89, "PBEsol": -0.78}, {"member": "S_P–H_i(0)", "note": "The S has 4 In at 2.58 to 3.20 Å.", "r²SCAN": -0.58, "HSE06": -0.6, "PBEsol": -0.56}, {"member": "S_P–v_In(-2)", "note": "The S has 3 In at 2.55 Å.", "r²SCAN": -1.25, "HSE06": -1.27, "PBEsol": -1.16}], "agreement": {"margin": 0.1, "all methods": {"on_each_member's_sign": {"agree": 7, "disagree": 0, "too_close_to_tell": 1}, "on_each_pair's_order": {"agree": 23, "disagree": 0, "too_close_to_tell": 5}}, "HSE06 against r²SCAN": {"on_each_member's_sign": {"agree": 7, "disagree": 0, "too_close_to_tell": 1}, "on_each_pair's_order": {"agree": 23, "disagree": 0, "too_close_to_tell": 5}, "mean_difference": -0.015, "mean_absolute_difference_as_percent_of_the_mean_size": 2.9, "mean_absolute_difference_in_changes_between_members_as_percent_of_their_mean_size": 2.5}, "PBEsol against r²SCAN": {"on_each_member's_sign": {"agree": 7, "disagree": 0, "too_close_to_tell": 1}, "on_each_pair's_order": {"agree": 23, "disagree": 0, "too_close_to_tell": 5}, "mean_difference": 0.0375, "mean_absolute_difference_as_percent_of_the_mean_size": 7.3, "mean_absolute_difference_in_changes_between_members_as_percent_of_their_mean_size": 8.2}}}]}